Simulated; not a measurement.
{"material": "Fm-3m LaP(100) on R-3m RbSmO₂(0001)", "family": "junctions of semiconductors and insulators", "design": {"substrate": "RbSmO2", "film": "LaP", "fit": 1}, "method": "One abrupt interface between two stoichiometric slabs in vacuum, at 0 K, with the film strained to the substrate. Indices are on the axes of each space group's standard setting. Each crystal was relaxed beforehand in r²SCAN+rVV10 in VASP. The learned potential PET-MAD ranked its faces and endings, and with D3 chose the arrangement, and but for magnetic metals and some other magnets set the film's thinning and inner displacements and each slab's far face, which DFT holds as they are. r²SCAN+rVV10 in our DFT code (PAW, 480 eV, dipole correction) relaxed up to 6 Å on each side of the interface, and the same atoms of each slab alone, for up to three pairs of endings. The values are those of the pair with the highest work of separation less the cost of its two cuts, which is the potential's less what the bare slabs gain in DFT. Band edges are those of the unstrained bulk crystals in HSE06, plus any spin–orbit shift from r²SCAN in VASP, lined up by the atoms' potentials in each slab's middle, and followed to the interface along any field there.", "check_against_measurements": {"summary": "The valence offsets were compared with published measurements on 103 pairs, whatever face was measured, and the conduction offsets on 40, many of them derived from measured gaps. They were 0.91 and 0.93 eV off (root mean square). Half of the valence offsets were within 0.38 eV, but 19 missed by over 1 eV, and the worst by 3.9 eV. Sorted afterwards, those with a face that is said to be made neutral by a partly filled plane, or with a warning of a field, did no better than predicting no change, and those with a gap of over 6 eV were about 1.2 eV off. The work and the dipole are unchecked. About a fifth of the library was added after this comparison: most of its magnets, ordered alloys and semimetals, every crystal of over 24 atoms, and those with Pr, Nd or a noble gas.", "properties": {"valence offset": {"bar": "missed, with a mean error in a change of 0.92 eV, against a bar of 0.35 and 1.76 for predicting no change", "least_change_taken_as_resolved": "0.95 eV"}, "conduction offset": {"bar": "missed, with a mean error in a change of 0.70 eV, against a bar of 0.35 and 1.42 for predicting no change", "least_change_taken_as_resolved": "0.95 eV"}}}, "known_limit": "Where our DFT code holds a lanthanide's 4f shell in the core, it uses pslibrary's PAW files with an added f projector. That projector was set by agreement with VASP, so a repeat in VASP isn't wholly independent. Our DFT code often warns that a k-mesh, which is shifted off Γ, lacks the crystal's symmetry. For 107 bulk crystals with that warning, the HSE06 gaps were within 0.1 eV of VASP's. Its effect on the slabs is untested.", "warnings": ["The 4f electrons of Sm are held in the core, as for a trivalent atom, by pslibrary's PAW files with an added f projector that was set by agreement with VASP.", "Nothing tests how far the two crystals would react in time, or whether this interface could be grown. Other faces, endings or oxygen contents can give very different values."], "caution": "Some of these results are doubtful; see the notes after them.", "substrate": {"formula": "RbSmO2", "space_group": "R-3m", "lattice_lengths_A": [3.572, 3.572, 19.51], "face": "(0001)", "cells_in_the_ending": 2, "outer_planes_before_relaxing": "Rb, O₂ at 2.1 Å", "on_the_relaxed_bare_face": "each element's outermost atom lies at a depth of 0.0 Å for Rb, 1.7 Å for O and 2.9 Å for Sm", "hse06_gap_eV": 4.88, "r2scan_rvv10_gap_without_spin_orbit_coupling_eV": 3.89, "spin_orbit_coupling_included": true, "bare_ionisation_energy_eV": 2.38, "bare_electron_affinity_eV": -2.51}, "film": {"formula": "LaP", "space_group": "Fm-3m", "lattice_lengths_A": [6.05, 6.05, 6.05], "face": "(100)", "cells_in_the_ending": 1, "outer_planes_before_relaxing": "LaP, LaP at 3.0 Å", "on_the_relaxed_bare_face": "each element's outermost atom lies at a depth of 0.0 Å for P and 0.0 Å for La", "note": "The lattice lengths are the unstrained crystal's, and the bare levels the strained film's.", "hse06_gap_eV": 0.07, "r2scan_rvv10_gap_without_spin_orbit_coupling_eV": 0.05, "spin_orbit_coupling_included": true, "bare_ionisation_energy_eV": 4.0, "bare_electron_affinity_eV": 3.93}, "fit": "6 cells of LaP(100) on 10 of RbSmO₂(0001), with [03-1] along [5-1-40], in 110.5 Å² and 216 atoms; the film is strained by +2.3% and −1.6% in the plane and +0.3% along its normal", "values": {"valence_offset_eV": 0.17, "conduction_offset_eV": -4.64, "work_of_separation_J_per_m2": 0.24, "shortest_distance_across_A": 3.8, "interface_dipole_eV": 1.79, "alignment": "straddling (type I), with the lower conduction edge in LaP and the higher valence edge in LaP"}, "standard_errors": {"valence_offset_eV": 0.2, "conduction_offset_eV": 0.2, "interface_dipole_eV": 0.2}, "definitions": {"valence_offset_eV": "The film's valence edge less the substrate's.", "conduction_offset_eV": "The film's conduction edge less the substrate's.", "work_of_separation_J_per_m2": "The energy to part the interface into two relaxed slabs, with the film still strained.", "shortest_distance_across_A": "The shortest distance between an atom of the substrate and one of the film.", "interface_dipole_eV": "How far joining raises the film's levels against the substrate's, from where a common vacuum level puts them.", "standard_errors": "Rough allowances for tied endings, a field in a slab, charge in r²SCAN's bands or a semimetal's gap on the k-mesh. They aren't statistical, and leave out the method's own error."}, "search": ["the learned potential PET-MAD, with D3's dispersion, relaxed 32 placings, and has a work of separation of 0.34 J/m² for this one", "RbSmO₂(0001) is made neutral by a partly filled outer plane, and ends, before relaxing and in 2 cells of its face, in Rb, O₂ at 2.1 Å", "LaP ends, before relaxing and in one cell of its face, in LaP, LaP at 3.0 Å", "the potential has no spin, and was given Y in place of Sm"], "other_endings": [], "bonding": "shortest distance across 3.80 Å (P–Rb, the film's atom first); contacts within 1.17 times their covalent radii and 0.7 Å of both atoms' shortest: P–Rb 0.9 per nm² at 3.80 Å, La–Rb 7.2 per nm² at 3.99–4.48 Å", "structure": {"cell_A": [[-1.786, -9.28, 0.0], [10.716, -6.187, 0.0], [0.0, 0.0, 57.6]], "symbols": "Rb O O Sm Sm O O Rb Rb O O Sm Sm O O Rb Rb O O Sm Sm O O Rb Rb O O Sm Sm O O Rb Rb O O Sm Sm O O Rb Rb O O Sm Sm O O Rb Rb O O Sm Sm O O Rb Rb O O Sm Sm O O Rb Rb O O Sm Sm O O Rb Rb O O Sm Sm O O Rb Rb O O Sm Sm O O Rb Rb O O Sm Sm O O Rb Rb O O Sm Sm O O Rb Rb O O Sm Sm O O Rb Rb O O Sm Sm O O Rb La P La P La P La P La P La P La P La P La P La P La P La P La P La P La P La P La P La P La P La P La P La P La P La P La P La P La P La P La P La P La P La P La P La P La P La P La P La P La P La P La P La P La P La P La P La P La P La P", "substrate_atoms": 120, "positions_from_the_learned_potential_A": [[5.23, -3.17, 7.08], [3.61, -4.1, 9.01], [7.07, -4.17, 8.89], [5.37, -11.34, 9.96], [5.34, -5.17, 10.1], [3.59, -12.36, 11.19], [7.1, -12.4, 11.14], [7.14, -4.12, 13.22], [3.57, -4.12, 13.22], [5.36, -5.16, 15.3], [5.36, -11.34, 15.3], [7.14, -12.37, 16.47], [5.36, -3.09, 16.47], [7.14, -4.12, 17.65], [3.57, -4.12, 17.65], [5.36, -11.34, 19.73], [5.36, -5.16, 19.73], [5.34, -3.11, 21.7], [3.61, -6.17, 21.75], [3.56, -4.14, 22.97], [5.37, -13.4, 22.83], [5.31, -11.37, 23.88], [5.43, -5.11, 24.0], [3.71, -12.28, 25.89], [1.66, -9.36, 7.08], [0.04, -10.29, 9.01], [3.5, -10.35, 8.89], [3.58, -8.24, 9.96], [3.55, -2.07, 10.1], [1.81, -9.27, 11.19], [5.32, -9.3, 11.14], [3.57, -10.31, 13.22], [1.79, -1.03, 13.22], [1.79, -11.34, 15.3], [3.57, -8.25, 15.3], [5.36, -9.28, 16.47], [1.79, -9.28, 16.47], [3.57, -10.31, 17.65], [1.79, -1.03, 17.65], [3.57, -8.25, 19.73], [3.57, -2.06, 19.73], [1.77, -9.29, 21.69], [1.82, -3.08, 21.75], [1.77, -1.05, 22.95], [3.58, -10.31, 22.83], [3.52, -8.28, 23.89], [1.85, -11.3, 24.0], [1.85, -9.21, 25.86], [-0.13, -6.27, 7.08], [8.97, -13.38, 9.01], [1.71, -7.26, 8.89], [1.8, -5.15, 9.96], [-0.02, -8.26, 10.1], [0.02, -6.17, 11.19], [3.53, -6.21, 11.14], [1.79, -7.22, 13.22], [8.93, -13.4, 13.22], [0.0, -8.25, 15.3], [1.79, -5.16, 15.3], [3.57, -6.19, 16.47], [0.0, -6.19, 16.47], [1.79, -7.22, 17.65], [8.93, -13.4, 17.65], [1.79, -5.16, 19.73], [0.0, -8.25, 19.73], [-0.02, -6.2, 21.69], [-1.75, -9.26, 21.74], [8.91, -13.42, 22.95], [1.8, -7.21, 22.83], [1.73, -5.19, 23.89], [0.06, -8.21, 23.99], [0.07, -6.14, 25.88], [8.8, -9.36, 7.08], [7.19, -10.29, 9.01], [-0.08, -4.17, 8.89], [0.01, -2.06, 9.96], [8.91, -11.35, 10.1], [8.95, -9.27, 11.19], [1.74, -3.12, 11.14], [0.0, -4.12, 13.22], [7.14, -10.31, 13.22], [8.93, -11.34, 15.3], [0.0, -2.06, 15.3], [1.79, -3.09, 16.47], [8.93, -9.28, 16.47], [-0.0, -4.12, 17.65], [7.14, -10.31, 17.65], [0.0, -2.06, 19.73], [8.93, -11.34, 19.73], [8.91, -9.29, 21.69], [7.18, -12.35, 21.75], [7.13, -10.32, 22.97], [0.01, -4.12, 22.83], [-0.04, -2.09, 23.88], [9.0, -11.3, 24.0], [9.1, -9.18, 25.88], [7.01, -6.27, 7.08], [5.4, -7.19, 9.01], [8.85, -7.26, 8.89], [7.15, -14.43, 9.96], [7.12, -8.26, 10.1], [7.17, -6.17, 11.19], [10.67, -6.21, 11.14], [8.93, -7.22, 13.22], [5.36, -7.22, 13.22], [7.14, -8.25, 15.3], [7.14, -14.44, 15.3], [8.93, -15.47, 16.47], [7.14, -6.19, 16.47], [8.93, -7.22, 17.65], [5.36, -7.22, 17.65], [8.93, -5.16, 19.73], [7.14, -8.25, 19.73], [7.12, -6.2, 21.7], [5.39, -9.25, 21.76], [5.34, -7.23, 22.97], [8.94, -7.21, 22.83], [8.89, -5.18, 23.88], [7.22, -8.21, 24.0], [7.3, -6.11, 25.87], [-0.66, -4.4, 50.47], [7.38, -9.04, 50.52], [7.38, -9.04, 47.53], [-0.66, -4.4, 47.56], [-0.66, -4.41, 44.55], [7.38, -9.05, 44.55], [7.38, -9.05, 41.52], [-0.66, -4.41, 41.52], [-0.66, -4.41, 38.48], [7.38, -9.05, 38.48], [7.38, -9.05, 35.45], [-0.66, -4.41, 35.45], [-0.66, -4.4, 32.46], [7.37, -9.04, 32.46], [7.34, -9.05, 29.61], [-0.66, -4.4, 29.37], [0.54, -8.52, 50.47], [8.57, -13.16, 50.52], [8.57, -13.17, 47.53], [0.53, -8.52, 47.56], [0.53, -8.53, 44.55], [8.57, -13.17, 44.55], [8.57, -13.17, 41.52], [0.53, -8.53, 41.52], [0.53, -8.53, 38.48], [8.57, -13.17, 38.48], [8.57, -13.17, 35.45], [0.53, -8.53, 35.45], [0.53, -8.52, 32.46], [8.56, -13.17, 32.43], [8.55, -13.17, 29.56], [0.54, -8.5, 29.38], [3.51, -3.36, 50.47], [0.83, -1.82, 50.52], [0.83, -1.82, 47.53], [3.51, -3.37, 47.56], [3.51, -3.37, 44.55], [0.83, -1.83, 44.55], [0.83, -1.83, 41.52], [3.51, -3.37, 41.52], [3.51, -3.37, 38.48], [0.83, -1.83, 38.48], [0.83, -1.83, 35.45], [3.51, -3.37, 35.45], [3.5, -3.36, 32.48], [0.83, -1.82, 32.43], [0.84, -1.82, 29.56], [3.53, -3.35, 29.4], [4.7, -7.49, 50.47], [2.02, -5.94, 50.52], [2.02, -5.95, 47.53], [4.7, -7.49, 47.56], [4.7, -7.5, 44.55], [2.02, -5.95, 44.55], [2.02, -5.95, 41.52], [4.7, -7.5, 41.52], [4.7, -7.5, 38.48], [2.02, -5.95, 38.48], [2.02, -5.95, 35.45], [4.7, -7.5, 35.45], [4.7, -7.49, 32.49], [2.02, -5.94, 32.45], [2.05, -5.93, 29.6], [4.7, -7.49, 29.42], [5.89, -11.61, 50.47], [3.21, -10.07, 50.52], [3.22, -10.07, 47.53], [5.89, -11.62, 47.56], [5.89, -11.62, 44.55], [3.21, -10.08, 44.55], [3.21, -10.08, 41.52], [5.89, -11.62, 41.52], [5.89, -11.62, 38.48], [3.21, -10.08, 38.48], [3.21, -10.08, 35.45], [5.89, -11.62, 35.45], [5.89, -11.63, 32.48], [3.21, -10.07, 32.47], [3.23, -10.06, 29.64], [5.86, -11.64, 29.4], [8.87, -6.46, 50.47], [6.19, -4.91, 50.52], [6.19, -4.92, 47.53], [8.86, -6.46, 47.56], [8.87, -6.47, 44.55], [6.19, -4.92, 44.55], [6.19, -4.92, 41.52], [8.87, -6.47, 41.52], [8.87, -6.47, 38.48], [6.19, -4.92, 38.48], [6.19, -4.92, 35.45], [8.87, -6.47, 35.45], [8.87, -6.47, 32.47], [6.18, -4.92, 32.47], [6.17, -4.92, 29.65], [8.85, -6.49, 29.38]], "relaxed_positions_A": [[5.23, -3.17, 7.08], [3.61, -4.1, 9.01], [7.07, -4.17, 8.89], [5.37, -11.34, 9.96], [5.34, -5.17, 10.1], [3.59, -12.36, 11.19], [7.1, -12.4, 11.14], [7.14, -4.12, 13.22], [3.57, -4.12, 13.22], [5.36, -5.16, 15.3], [5.36, -11.34, 15.3], [7.14, -12.37, 16.47], [5.36, -3.09, 16.47], [7.14, -4.12, 17.65], [3.57, -4.12, 17.65], [5.36, -11.34, 19.73], [5.36, -5.16, 19.73], [5.32, -3.12, 21.75], [3.62, -6.16, 21.82], [3.56, -4.13, 23.07], [5.36, -13.4, 22.88], [5.3, -11.38, 24.03], [5.44, -5.1, 24.17], [3.7, -12.3, 25.97], [1.66, -9.36, 7.08], [0.04, -10.29, 9.01], [3.5, -10.35, 8.89], [3.58, -8.24, 9.96], [3.55, -2.07, 10.1], [1.81, -9.27, 11.19], [5.32, -9.3, 11.14], [3.57, -10.31, 13.22], [1.79, -1.03, 13.22], [1.79, -11.34, 15.3], [3.57, -8.25, 15.3], [5.36, -9.28, 16.47], [1.79, -9.28, 16.47], [3.57, -10.31, 17.65], [1.79, -1.03, 17.65], [3.57, -8.25, 19.73], [3.57, -2.06, 19.73], [1.75, -9.3, 21.74], [1.83, -3.07, 21.82], [1.77, -1.04, 23.05], [3.58, -10.31, 22.88], [3.51, -8.28, 24.03], [1.87, -11.29, 24.16], [1.87, -9.2, 25.96], [-0.13, -6.27, 7.08], [8.97, -13.38, 9.01], [1.71, -7.26, 8.89], [1.8, -5.15, 9.96], [-0.02, -8.26, 10.1], [0.02, -6.17, 11.19], [3.53, -6.21, 11.14], [1.79, -7.22, 13.22], [8.93, -13.4, 13.22], [0.0, -8.25, 15.3], [1.79, -5.16, 15.3], [3.57, -6.19, 16.47], [0.0, -6.19, 16.47], [1.79, -7.22, 17.65], [8.93, -13.4, 17.65], [1.79, -5.16, 19.73], [0.0, -8.25, 19.73], [-0.04, -6.21, 21.74], [-1.74, -9.26, 21.81], [8.91, -13.42, 23.06], [1.79, -7.21, 22.88], [1.72, -5.19, 24.04], [0.08, -8.2, 24.16], [0.11, -6.11, 25.96], [8.8, -9.36, 7.08], [7.19, -10.29, 9.01], [-0.08, -4.17, 8.89], [0.01, -2.06, 9.96], [8.91, -11.35, 10.1], [8.95, -9.27, 11.19], [1.74, -3.12, 11.14], [0.0, -4.12, 13.22], [7.14, -10.31, 13.22], [8.93, -11.34, 15.3], [0.0, -2.06, 15.3], [1.79, -3.09, 16.47], [8.93, -9.28, 16.47], [0.0, -4.12, 17.65], [7.14, -10.31, 17.65], [0.0, -2.06, 19.73], [8.93, -11.34, 19.73], [8.9, -9.3, 21.75], [7.19, -12.35, 21.82], [7.13, -10.32, 23.07], [0.01, -4.12, 22.88], [-0.05, -2.1, 24.04], [9.02, -11.3, 24.17], [9.1, -9.2, 25.96], [7.01, -6.27, 7.08], [5.4, -7.19, 9.01], [8.85, -7.26, 8.89], [7.15, -14.43, 9.96], [7.12, -8.26, 10.1], [7.17, -6.17, 11.19], [10.67, -6.21, 11.14], [8.93, -7.22, 13.22], [5.36, -7.22, 13.22], [7.14, -8.25, 15.3], [7.14, -14.44, 15.3], [8.93, -15.47, 16.47], [7.14, -6.19, 16.47], [8.93, -7.22, 17.65], [5.36, -7.22, 17.65], [8.93, -5.16, 19.73], [7.14, -8.25, 19.73], [7.11, -6.21, 21.75], [5.41, -9.25, 21.82], [5.34, -7.23, 23.07], [8.94, -7.21, 22.88], [8.87, -5.19, 24.04], [7.23, -8.2, 24.18], [7.3, -6.13, 25.97], [-0.66, -4.39, 50.52], [7.38, -9.03, 50.57], [7.38, -9.04, 47.58], [-0.67, -4.39, 47.61], [-0.66, -4.4, 44.6], [7.38, -9.04, 44.6], [7.38, -9.04, 41.57], [-0.66, -4.4, 41.57], [-0.66, -4.4, 38.53], [7.38, -9.04, 38.53], [7.38, -9.04, 35.5], [-0.66, -4.4, 35.5], [-0.66, -4.4, 32.47], [7.38, -9.04, 32.46], [7.35, -9.05, 29.56], [-0.66, -4.4, 29.43], [0.53, -8.52, 50.52], [8.57, -13.16, 50.57], [8.57, -13.16, 47.58], [0.52, -8.52, 47.61], [0.53, -8.52, 44.6], [8.57, -13.16, 44.6], [8.57, -13.16, 41.57], [0.53, -8.52, 41.57], [0.53, -8.52, 38.53], [8.57, -13.16, 38.53], [8.57, -13.16, 35.5], [0.53, -8.52, 35.5], [0.52, -8.52, 32.47], [8.57, -13.17, 32.44], [8.55, -13.17, 29.52], [0.54, -8.5, 29.45], [3.51, -3.36, 50.52], [0.83, -1.81, 50.57], [0.83, -1.82, 47.58], [3.5, -3.36, 47.61], [3.51, -3.37, 44.6], [0.83, -1.82, 44.6], [0.83, -1.82, 41.57], [3.51, -3.37, 41.57], [3.51, -3.37, 38.53], [0.83, -1.82, 38.53], [0.83, -1.82, 35.5], [3.51, -3.37, 35.5], [3.5, -3.36, 32.49], [0.83, -1.82, 32.43], [0.84, -1.82, 29.51], [3.53, -3.35, 29.48], [4.7, -7.48, 50.52], [2.02, -5.94, 50.57], [2.02, -5.94, 47.58], [4.69, -7.49, 47.61], [4.7, -7.49, 44.6], [2.02, -5.95, 44.6], [2.02, -5.95, 41.57], [4.7, -7.49, 41.57], [4.7, -7.49, 38.53], [2.02, -5.95, 38.53], [2.02, -5.95, 35.5], [4.7, -7.49, 35.5], [4.7, -7.49, 32.5], [2.02, -5.94, 32.45], [2.05, -5.93, 29.55], [4.7, -7.49, 29.5], [5.89, -11.61, 50.52], [3.21, -10.06, 50.57], [3.21, -10.07, 47.58], [5.88, -11.61, 47.61], [5.89, -11.62, 44.6], [3.21, -10.07, 44.6], [3.21, -10.07, 41.57], [5.89, -11.62, 41.57], [5.89, -11.62, 38.53], [3.21, -10.07, 38.53], [3.21, -10.07, 35.5], [5.89, -11.62, 35.5], [5.89, -11.62, 32.5], [3.21, -10.07, 32.48], [3.23, -10.06, 29.6], [5.87, -11.64, 29.49], [8.87, -6.45, 50.52], [6.19, -4.91, 50.57], [6.19, -4.91, 47.58], [8.86, -6.46, 47.61], [8.86, -6.46, 44.6], [6.18, -4.92, 44.6], [6.18, -4.92, 41.57], [8.86, -6.46, 41.57], [8.86, -6.46, 38.53], [6.18, -4.92, 38.53], [6.18, -4.92, 35.5], [8.86, -6.46, 35.5], [8.87, -6.47, 32.48], [6.19, -4.92, 32.48], [6.17, -4.92, 29.61], [8.85, -6.49, 29.45]], "largest_force_eV_per_A": 0.035}, "notes_on_the_results": {"warnings": ["Alone, the slab of RbSmO₂ has states deep in its gap, as a face that isn't fully reconstructed does. Its bare levels, the dipole and the work may therefore be far from a real surface's, and so may the line-up where the crystals hardly bond.", "r²SCAN all but closes LaP's gap, so its edges are less sure.", "In r²SCAN's narrower gaps the two crystals' bands overlap, so charge that passes between them may make the offsets too small."]}, "run_times": ["structure search with the learned potential PET-MAD and D3 (216 atoms): 201 s on 16 vCPUs (AMD EPYC).", "r²SCAN+rVV10 potentials and edges of a bulk crystal in our DFT code, 2 runs (2 to 4 atoms): 5 to 6 s each on 16 vCPUs (AMD EPYC, Intel Xeon).", "HSE06 band edges of a bulk crystal in our DFT code (4 atoms): 40 s on 16 vCPUs (AMD EPYC).", "HSE06 band edges of a bulk crystal in our DFT code (2 atoms): 6 s on 16 vCPUs (AMD EPYC).", "r²SCAN+rVV10 relaxation of a slab in our DFT code, 3 runs (96 to 216 atoms): 52 to 3,192 s each on 16 vCPUs (AMD EPYC, Intel Xeon).", "r²SCAN+rVV10 single point of a slab in our DFT code (216 atoms): 435 s on 60 vCPUs (Intel Xeon).", "r²SCAN+rVV10 single point of a slab in our DFT code, 2 runs (96 to 120 atoms): 53 to 161 s each on 16 vCPUs (Intel Xeon)."]}